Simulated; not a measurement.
{"series": "Pairs of Si on a site of Al with a defect on a site of Al in α-Al2O3, at the charge +1", "what_changes": "the partner", "about": "These values are gathered from the members' own records, and the series may have further members that aren't given here. A pair of members is compared in the methods that have both. The methods disagree on it if two put it in opposite orders, each by more than any stated margin, and it's otherwise too close to tell if one is within that margin. Signs are counted likewise. A percentage is null where the mean size is within the margin. Agreement between methods doesn't show that they're right.", "quantities": [{"quantity": "the relaxation volume with the Fermi level tied to the conduction band's edge, in Å³", "methods_and_checks": ["Plane-wave PAW DFT, from supercells' stresses, with each method on its own lattice. Against measurements, and as a share of their mean size, HSE06 missed the volumes of 12 dopants in Si, Ge, GaAs and diamond by 20% on average, the pressure shifts of 16 levels in Si, Ge, GaAs and InP by 19%, and the traceless dipoles of 6 defects in Si and diamond by 26%, with every clear sign right. Most of those levels' shifts are largely the band's own. No other host was checked, and so no oxide or nitride."], "members": [{"member": "C on a site of Al", "HSE06": 4.1, "DD-r²SCAN": 3.7, "r²SCAN": 3.9}, {"member": "Ca on a site of Al", "HSE06": 17.5, "DD-r²SCAN": 17.2, "r²SCAN": 17.2}, {"member": "Ga on a site of Al", "HSE06": 8.6, "DD-r²SCAN": 8.2, "r²SCAN": 8.4}, {"member": "La on a site of Al", "HSE06": 22.9, "DD-r²SCAN": 22.8, "r²SCAN": 23.1}, {"member": "Mg on a site of Al", "HSE06": 10.8, "DD-r²SCAN": 10.7, "HSEsol": 10.4}, {"member": "Y on a site of Al", "HSE06": 17.9, "DD-r²SCAN": 17.6, "r²SCAN": 17.9}, {"member": "Zn on a site of Al", "HSE06": 9.9, "DD-r²SCAN": 9.3, "r²SCAN": 9.7}], "agreement": {"margin": 0.7, "all methods": {"on_each_member's_sign": {"agree": 7, "disagree": 0}, "on_each_pair's_order": {"agree": 20, "disagree": 0, "too_close_to_tell": 1}}, "DD-r²SCAN against HSE06": {"on_each_member's_sign": {"agree": 7, "disagree": 0}, "on_each_pair's_order": {"agree": 20, "disagree": 0, "too_close_to_tell": 1}, "mean_difference": -0.314, "mean_absolute_difference_as_percent_of_the_mean_size": 2.4, "mean_absolute_difference_in_changes_between_members_as_percent_of_their_mean_size": 2.7}, "r²SCAN against HSE06": {"on_each_member's_sign": {"agree": 6, "disagree": 0}, "on_each_pair's_order": {"agree": 14, "disagree": 0, "too_close_to_tell": 1}, "mean_difference": -0.117, "mean_absolute_difference_as_percent_of_the_mean_size": 1.4, "mean_absolute_difference_in_changes_between_members_as_percent_of_their_mean_size": 2.4}}}]}